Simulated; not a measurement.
{"material": "Pnma SrNbO₃(100) on Cmce P(010)", "family": "metals on semiconductors and insulators", "design": {"substrate": "P", "film": "SrNbO3", "fit": 1}, "method": "One abrupt interface between two stoichiometric slabs in vacuum, at 0 K, with the film strained to the substrate. Indices are on the axes of each space group's standard setting. Each crystal was relaxed beforehand in r²SCAN+rVV10 in VASP. The learned potential PET-MAD ranked its faces and endings, and with D3 chose the arrangement, and but for magnetic metals and some other magnets set the film's thinning and inner displacements and each slab's far face, which DFT holds as they are. r²SCAN+rVV10 in our DFT code (PAW, 480 eV, dipole correction) relaxed up to 6 Å on each side of the interface, and the same atoms of each slab alone, for up to three pairs of endings. The values are those of the pair with the highest work of separation less the cost of its two cuts, which is the potential's less what the bare slabs gain in DFT. Band edges are those of the unstrained bulk crystals in HSE06, plus any spin–orbit shift from r²SCAN in VASP, lined up by the atoms' potentials in each slab's middle, and followed to the interface along any field there.", "check_against_measurements": {"summary": "The barriers were compared with published measurements on 249 pairs, whatever face was measured and with a pair's two barriers related by its measured gap, and were 0.45 eV off for electrons and 0.53 for holes (root mean square), with the largest misses on wide gaps. Their differences between two substrates under one metal beat predicting none, though for electrons only narrowly without the gaps of over 5 eV, but those between two metals on one substrate didn't: they were 0.44 eV off against 0.38, though 70% of those measured at 0.2 eV or more had the right sign. The works were compared with those of 62 pairs, mostly from liquid drops on ceramics or glass and then raised by 28% (the median by which the solid metals' calculated surface energies exceed their liquids' measured surface tensions), and were 0.76 J/m² too high on average, most of all on nitrides, SiC and diamond, and their differences were worse than predicting none (1.04 against 0.54 J/m²). The dipole is unchecked. Where two metals' barriers were calculated to differ by 0.65 eV or more, the measured difference was typically a third of that, so a ranking of metals is the calculation's, and may not hold in real contacts. The 25 electron barriers that were calculated at 0.6 eV or less, with 1.5 eV or more for holes, were 0.5 eV too low on average. About a fifth of the library was added after this comparison: most of its magnets, ordered alloys and semimetals, every crystal of over 24 atoms, and those with Pr, Nd or a noble gas. Eleven electron barriers with those metals, seven of them Cr's, were then 0.77 eV off, or 0.43 without Cr on BN, which was 2.2 eV too low. Three more were stopped unfinished.", "properties": {"electron barrier": {"bar": "missed, with an error in a change of substrate of 0.63 eV, against a bar of 0.40 and 1.31 for predicting no change", "least_change_taken_as_resolved": "0.65 eV"}, "hole barrier": {"bar": "missed, with an error in a change of substrate of 0.80 eV, against a bar of 0.40 and 1.71 for predicting no change", "least_change_taken_as_resolved": "0.8 eV"}}, "failed": {"a barrier's change between two metals on one substrate": "an error of 0.44 eV, against a bar of 0.40 and 0.38 for predicting no change", "work of separation": "an error in a change of 1.04 J/m², against a bar of 0.45 and 0.54 for predicting no change"}}, "known_limit": "Against measurements of liquid metals on crystals with a gap, this method's works of separation did worse than predicting no change. They are those of ideal, clean faces, and can be many times the measured ones, above all on diamond, SiC and nitrides. Our DFT code often warns that a k-mesh, which is shifted off Γ, lacks the crystal's symmetry. For 107 bulk crystals with that warning, the HSE06 gaps were within 0.1 eV of VASP's. Its effect on the slabs is untested.", "warnings": ["SrNbO₃ is taken to have no magnetic order, and so has no spin here, whether or not r²SCAN would give it a moment.", "Nothing tests how far the two crystals would react in time, or whether this interface could be grown. Other faces, endings or oxygen contents can give very different values."], "caution": "Some of these results are doubtful; see the notes after them.", "substrate": {"formula": "P", "space_group": "Cmce", "lattice_lengths_A": [3.287, 10.659, 4.484], "face": "(010)", "cells_in_the_ending": 1, "outer_planes_before_relaxing": "P₂, P₂ at 2.1 Å", "hse06_gap_eV": 0.39, "r2scan_rvv10_gap_without_spin_orbit_coupling_eV": 0.01, "spin_orbit_coupling_included": false, "bare_ionisation_energy_eV": 4.66, "bare_electron_affinity_eV": 4.27}, "film": {"formula": "SrNbO3", "space_group": "Pnma", "lattice_lengths_A": [5.676, 8.051, 5.684], "face": "(100)", "cells_in_the_ending": 1, "outer_planes_before_relaxing": "SrNb₂O₂, O₄ at 1.4 Å, Sr₂Nb₂O₂ at 2.9 Å (the cut goes through a plane of Sr₂Nb₂O₂, and leaves it partly filled, with SrNb₂O₂)", "on_the_relaxed_bare_face": "each element's outermost atom lies at a depth of 0.0 Å for Sr, 0.2 Å for O and 0.5 Å for Nb", "note": "The lattice lengths are the unstrained crystal's, and the bare levels the strained film's.", "bare_work_function_eV": 2.26}, "fit": "1 cell of SrNbO₃(100) on 3 of P(010), with [001] along [10-1], in 44.2 Å² and 110 atoms; the film is strained by +0.1% and −3.4% in the plane and +1.8% along its normal", "values": {"electron_barrier_eV": 0.11, "hole_barrier_eV": 0.29, "work_of_separation_J_per_m2": 1.16, "shortest_distance_across_A": 2.5, "interface_dipole_eV": -2.12}, "standard_errors": {"electron_barrier_eV": 0.2, "hole_barrier_eV": 0.2, "interface_dipole_eV": 0.2}, "definitions": {"electron_barrier_eV": "The substrate's conduction edge less the Fermi level.", "hole_barrier_eV": "The Fermi level less the substrate's valence edge.", "work_of_separation_J_per_m2": "The energy to part the interface into two relaxed slabs, with the film still strained.", "shortest_distance_across_A": "The shortest distance between an atom of the substrate and one of the film.", "interface_dipole_eV": "How far joining raises the film's levels against the substrate's, from where a common vacuum level puts them.", "standard_errors": "Rough allowances for tied endings, a field in a slab, charge in r²SCAN's bands or a semimetal's gap on the k-mesh. They aren't statistical, and leave out the method's own error."}, "search": ["the learned potential PET-MAD, with D3's dispersion, relaxed 30 placings of 3 pairs of endings, and has a work of separation of 1.45 J/m² for this one", "P ends, before relaxing and in one cell of its face, in P₂, P₂ at 2.1 Å", "SrNbO₃ ends, before relaxing and in one cell of its face, in SrNb₂O₂, O₄ at 1.4 Å, Sr₂Nb₂O₂ at 2.9 Å (the cut goes through a plane of Sr₂Nb₂O₂, and leaves it partly filled, with SrNb₂O₂)"], "other_endings": ["in the same DFT with SrNbO₃ ending in Sr, O₄ at 1.4 Å, Sr₂Nb₂O₂ at 2.8 Å (the cut goes through a plane of Sr₂Nb₂O₂, and leaves it partly filled, with Sr), which ranks 0.26 J/m² behind: electron barrier 0.08 eV, hole barrier 0.31 eV, dipole −2.23 eV and work of separation 0.92 J/m², with a bare work function of 2.12 eV for SrNbO₃ and Sr–P nearest across (its joined cell's furthest atom, of Sr, moved 1.67 Å; less sure, for charge in r²SCAN's own bands and a rearranged joined cell)", "in the same DFT with SrNbO₃ ending in O₂, Sr₂Nb₂O₂ at 1.3 Å, O₄ at 2.7 Å (the cut goes through a plane of O₄, and leaves it partly filled, with O₂), which ranks 0.50 J/m² behind: electron barrier 0.43 eV, hole barrier −0.04 eV, dipole −1.62 eV and work of separation 0.73 J/m², with a bare work function of 3.07 eV for SrNbO₃ and Nb–P nearest across (its joined cell's furthest atom, of P, moved 0.67 Å; less sure, for charge in r²SCAN's own bands and a negative barrier)"], "bonding": "shortest distance across 2.50 Å (Nb–P, the film's atom first); contacts within 1.17 times their covalent radii and 0.7 Å of both atoms' shortest: Nb–P 9.0 per nm² at 2.50–3.16 Å, Sr–P 4.5 per nm² at 3.02–3.41 Å", "structure": {"cell_A": [[3.287, 4.484, 0.0], [-6.574, 4.484, 0.0], [0.0, 0.0, 53.76]], "symbols": "P P P P P P P P P P P P P P P P P P P P P P P P P P P P P P P P P P P P P P P P P P P P P P P P P P P P P P P P P P P P Sr O O O O Sr O Nb Nb O Sr O O O O Sr O Nb Nb O Sr O O O O Sr O Nb Nb O Sr O O O O Sr O Nb Nb O Sr O O O O Sr O Nb Nb O", "substrate_atoms": 60, "positions_from_the_learned_potential_A": [[-1.65, 6.38, 7.08], [-3.3, 4.92, 7.08], [-1.65, 7.16, 9.17], [-3.3, 8.62, 9.17], [-3.29, 6.34, 12.39], [-1.64, 4.87, 12.39], [-3.29, 7.11, 14.5], [-4.93, 4.1, 14.5], [-1.64, 6.34, 17.72], [-3.29, 4.87, 17.72], [-1.64, 7.11, 19.83], [-3.29, 8.58, 19.83], [-3.29, 6.34, 23.05], [-1.64, 4.87, 23.05], [-3.29, 7.11, 25.16], [-4.93, 4.1, 25.16], [-1.58, 6.45, 28.45], [-3.13, 4.91, 28.57], [-1.59, 7.27, 30.65], [-3.34, 8.53, 30.27], [-4.94, 6.38, 7.08], [-0.01, 0.44, 7.08], [1.64, 2.67, 9.17], [-0.01, 4.14, 9.17], [-0.0, 1.85, 12.39], [-4.93, 4.87, 12.39], [0.0, 2.63, 14.5], [1.64, 4.1, 14.5], [-4.93, 6.34, 17.72], [-0.0, 0.39, 17.72], [1.64, 2.63, 19.83], [0.0, 4.1, 19.83], [-0.0, 1.85, 23.05], [-4.93, 4.87, 23.05], [0.0, 2.63, 25.16], [1.64, 4.1, 25.16], [-4.86, 6.22, 28.08], [-0.05, 0.39, 28.22], [1.66, 2.47, 30.14], [0.1, 3.94, 30.37], [-1.65, 1.89, 7.08], [-0.01, 4.92, 7.08], [-1.65, 2.67, 9.17], [-3.3, 4.14, 9.17], [-0.0, 6.34, 12.39], [1.64, 4.87, 12.39], [-3.29, 2.63, 14.5], [-1.64, 4.1, 14.5], [-1.64, 1.85, 17.72], [-0.0, 4.87, 17.72], [-1.64, 2.63, 19.83], [-3.29, 4.1, 19.83], [-0.0, 6.34, 23.05], [1.64, 4.87, 23.05], [-3.29, 2.63, 25.16], [-1.64, 4.1, 25.16], [-1.63, 1.95, 28.5], [0.02, 5.01, 28.31], [-1.66, 2.68, 30.71], [-3.08, 4.48, 30.82], [-0.81, 5.05, 46.68], [-1.61, 7.18, 45.68], [1.43, 5.1, 45.67], [-2.94, 4.81, 45.48], [-0.26, 2.95, 45.45], [-5.81, 5.02, 44.89], [-0.67, 5.26, 43.97], [0.86, 3.94, 44.28], [-2.46, 6.2, 44.3], [-4.26, 7.06, 44.29], [-2.44, 2.79, 44.18], [-1.8, 7.64, 42.96], [2.04, 5.03, 42.97], [-3.06, 5.16, 42.62], [0.07, 3.05, 42.61], [-4.07, 7.32, 41.5], [-2.57, 2.64, 41.49], [-0.78, 1.69, 41.39], [-4.12, 3.96, 41.4], [-5.6, 5.26, 41.22], [-0.85, 5.04, 41.3], [-1.84, 7.29, 40.08], [1.71, 4.87, 40.08], [-3.22, 4.87, 39.83], [-0.19, 2.81, 39.82], [-5.76, 5.06, 38.61], [-0.69, 5.24, 38.54], [0.84, 3.94, 38.51], [-2.45, 6.19, 38.51], [-4.21, 7.13, 38.47], [-2.43, 2.84, 38.41], [-1.68, 7.45, 37.16], [1.84, 5.06, 37.17], [-3.08, 5.03, 37.0], [-0.07, 3.01, 37.01], [-4.04, 7.3, 35.61], [-2.55, 2.66, 35.71], [-0.78, 1.74, 35.64], [-4.08, 3.93, 35.59], [-5.62, 5.22, 35.7], [-0.89, 5.09, 35.53], [-1.81, 7.36, 34.28], [1.85, 4.98, 34.23], [-3.28, 5.03, 34.23], [0.01, 2.87, 34.19], [-5.63, 5.09, 32.92], [-0.71, 5.19, 33.0], [0.81, 4.04, 32.9], [-2.44, 6.11, 32.68], [-4.18, 7.23, 32.84]], "relaxed_positions_A": [[-1.65, 6.38, 7.08], [-3.3, 4.92, 7.08], [-1.65, 7.16, 9.17], [-3.3, 8.62, 9.17], [-3.29, 6.34, 12.39], [-1.64, 4.87, 12.39], [-3.29, 7.11, 14.5], [-4.93, 4.1, 14.5], [-1.64, 6.34, 17.72], [-3.29, 4.87, 17.72], [-1.64, 7.11, 19.83], [-3.29, 8.58, 19.83], [-3.29, 6.34, 23.05], [-1.64, 4.87, 23.05], [-3.29, 7.11, 25.16], [-4.93, 4.1, 25.16], [-1.6, 6.55, 28.43], [-3.14, 4.97, 28.53], [-1.6, 7.32, 30.65], [-3.39, 8.56, 30.33], [-4.94, 6.38, 7.08], [-0.01, 0.44, 7.08], [1.64, 2.67, 9.17], [-0.01, 4.14, 9.17], [0.0, 1.85, 12.39], [-4.93, 4.87, 12.39], [0.0, 2.63, 14.5], [1.64, 4.1, 14.5], [-4.93, 6.34, 17.72], [0.0, 0.39, 17.72], [1.64, 2.63, 19.83], [0.0, 4.1, 19.83], [0.0, 1.85, 23.05], [-4.93, 4.87, 23.05], [0.0, 2.63, 25.16], [1.64, 4.1, 25.16], [-4.9, 6.28, 28.19], [-0.05, 0.37, 28.26], [1.62, 2.5, 30.28], [0.09, 4.03, 30.33], [-1.65, 1.89, 7.08], [-0.01, 4.92, 7.08], [-1.65, 2.67, 9.17], [-3.3, 4.14, 9.17], [0.0, 6.34, 12.39], [1.64, 4.87, 12.39], [-3.29, 2.63, 14.5], [-1.64, 4.1, 14.5], [-1.64, 1.85, 17.72], [0.0, 4.87, 17.72], [-1.64, 2.63, 19.83], [-3.29, 4.1, 19.83], [0.0, 6.34, 23.05], [1.64, 4.87, 23.05], [-3.29, 2.63, 25.16], [-1.64, 4.1, 25.16], [-1.61, 1.98, 28.44], [-0.0, 5.07, 28.3], [-1.64, 2.72, 30.6], [-3.13, 4.54, 30.78], [-0.81, 5.03, 46.71], [-1.6, 7.16, 45.71], [1.44, 5.08, 45.69], [-2.94, 4.79, 45.5], [-0.26, 2.93, 45.47], [-5.8, 5.0, 44.91], [-0.66, 5.24, 43.99], [0.86, 3.92, 44.3], [-2.45, 6.18, 44.32], [-4.25, 7.04, 44.32], [-2.44, 2.77, 44.21], [-1.79, 7.62, 42.98], [2.05, 5.01, 43.0], [-3.06, 5.14, 42.65], [0.08, 3.03, 42.63], [-4.06, 7.3, 41.53], [-2.56, 2.62, 41.52], [-0.77, 1.67, 41.41], [-4.11, 3.94, 41.42], [-5.59, 5.24, 41.24], [-0.84, 5.02, 41.32], [-1.83, 7.27, 40.11], [1.72, 4.85, 40.1], [-3.21, 4.85, 39.85], [-0.19, 2.79, 39.84], [-5.75, 5.04, 38.63], [-0.68, 5.22, 38.56], [0.85, 3.92, 38.53], [-2.44, 6.17, 38.53], [-4.2, 7.11, 38.5], [-2.42, 2.82, 38.43], [-1.65, 7.44, 37.22], [1.83, 5.04, 37.19], [-3.07, 5.02, 37.02], [-0.07, 2.97, 37.04], [-4.04, 7.27, 35.64], [-2.54, 2.65, 35.73], [-0.79, 1.71, 35.68], [-4.08, 3.9, 35.62], [-5.62, 5.19, 35.74], [-0.91, 5.07, 35.54], [-1.8, 7.29, 34.36], [1.89, 4.95, 34.24], [-3.29, 5.01, 34.25], [0.04, 2.86, 34.23], [-5.63, 5.04, 33.0], [-0.71, 5.16, 32.99], [0.81, 4.01, 32.93], [-2.47, 6.05, 32.66], [-4.13, 7.22, 32.86]], "largest_force_eV_per_A": 0.068}, "notes_on_the_results": {"warnings": ["r²SCAN all but closes P's gap, so its edges are less sure.", "The Fermi level has reached r²SCAN's own conduction band, whose carriers hold it back, so the barriers are less sure. The edges are read just behind the relaxed atoms.", "Alone, the slab of SrNbO₃ has rearranged, moving an atom of O by 1.2 Å. Its bare levels are that slab's, and the work is measured against it."]}, "run_times": ["structure search with the learned potential PET-MAD and D3 (110 atoms): 251 s on 16 vCPUs (Intel Xeon).", "r²SCAN+rVV10 potentials and edges of a bulk crystal in our DFT code (4 atoms): 6 s on 16 vCPUs (AMD EPYC).", "HSE06 band edges of a bulk crystal in our DFT code (4 atoms): 7 s on 16 vCPUs (AMD EPYC).", "r²SCAN+rVV10 relaxation of a slab in our DFT code, 3 runs (50 to 110 atoms): 164 to 1,783 s each on 16 vCPUs (AMD EPYC).", "r²SCAN+rVV10 single point of a slab in our DFT code, 3 runs (50 to 110 atoms): 87 to 672 s each on 16 vCPUs (AMD EPYC).", "r²SCAN+rVV10 relaxation of a slab in our DFT code, 4 runs (50 to 110 atoms): 62 to 497 s each on 16 vCPUs (AMD EPYC).", "r²SCAN+rVV10 single point of a slab in our DFT code, 4 runs (50 to 110 atoms): 38 to 343 s each on 16 vCPUs (AMD EPYC, Intel Xeon)."]}